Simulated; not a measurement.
{"material": "amorphous Si₆₀Ta₄₀ oxynitride with 31% N", "family": "silicate, aluminate and oxynitride glasses", "design": {"Al": 0, "Mg": 0, "Sr": 0, "La": 0, "Y": 0, "Sc": 0, "Ta": 40, "Ti": 0, "nitrogen": 31}, "nominal_atomic_percent": {"Si": 20.66, "Ta": 13.77, "O": 45.25, "N": 20.33}, "method": "One small cell of this glass, which a learned potential quenched from the melt. r²SCAN in the DFT code relaxed the atoms without spin, in a cell whose volume the potential had set, and HSE06 was run on the result. A gap lies between a cell's highest filled and lowest empty levels at Γ, so tail and defect states count. The formation energy is from the elements' crystals and O₂ and N₂ molecules, with no correction. The quench is many orders of magnitude faster than any real melt's, and the glass has no hydrogen or pores, so a deposited film may be denser or lighter. This composition may crystallise, unmix or lose nitrogen when it is really melted.", "check_against_measurements": "None of these values has been checked against measurements.", "atoms_in_the_cell": {"N": 17, "O": 36, "Si": 17, "Ta": 11}, "shows_crystalline_order": false, "formation_energy_ev_per_atom": -2.209, "r2scan_gap_ev": 2.378, "hse06_gap_ev": 3.276, "relaxation": {"converged": true, "steps": 10, "energy_change_ev": -0.44, "largest_force_left_ev_per_angstrom": 0.046}, "structure_from_the_learned_potential": {"cubic_cell_side_angstrom": 10.5, "positions_angstrom": {"N": [[7.833, 6.444, 8.383], [0.222, 2.535, 6.451], [7.492, 3.565, 2.097], [9.228, 3.273, 4.184], [5.287, 7.978, 4.058], [5.492, 5.214, 3.198], [0.287, 5.482, 4.95], [9.295, 0.787, 9.243], [4.081, 2.904, 2.303], [2.084, 1.846, 0.644], [4.061, 2.847, 4.902], [1.899, 4.305, 0.715], [10.114, 10.32, 6.946], [3.687, 7.396, 2.206], [8.376, 5.995, 3.505], [8.391, 4.952, 0.253], [8.03, 9.204, 3.988]], "O": [[2.217, 7.35, 6.381], [6.241, 9.402, 6.542], [6.442, 2.861, 4.267], [0.02, 6.716, 7.871], [1.593, 4.729, 7.361], [1.258, 6.569, 2.522], [3.33, 0.009, 3.677], [9.268, 8.648, 8.928], [6.094, 5.033, 9.264], [0.591, 8.499, 4.587], [5.099, 1.233, 7.027], [10.175, 0.736, 4.455], [5.953, 10.075, 2.412], [3.263, 5.96, 4.418], [1.352, 2.552, 3.898], [0.78, 9.837, 1.672], [7.691, 1.09, 6.653], [8.708, 7.988, 6.319], [8.166, 3.389, 7.957], [3.609, 9.785, 0.907], [8.024, 1.14, 2.996], [9.923, 2.833, 0.786], [6.696, 0.116, 8.95], [1.176, 9.913, 9.215], [7.494, 2.114, 10.484], [4.14, 3.34, 9.933], [1.878, 7.065, 9.897], [0.745, 2.895, 8.974], [4.18, 5.599, 0.526], [2.922, 2.537, 7.27], [3.707, 5.709, 8.447], [6.785, 6.847, 0.679], [5.422, 3.857, 6.99], [8.345, 4.922, 5.964], [7.975, 10.123, 0.935], [6.349, 6.462, 6.118]], "Si": [[3.245, 3.174, 0.804], [0.879, 3.021, 0.126], [4.41, 2.644, 6.594], [9.24, 4.987, 4.593], [7.836, 2.652, 3.452], [4.493, 4.917, 9.594], [1.441, 3.147, 7.48], [7.581, 10.165, 2.566], [7.374, 5.961, 9.922], [7.825, 0.565, 10.1], [5.118, 3.598, 3.628], [10.159, 9.961, 8.585], [9.08, 7.431, 7.855], [10.478, 2.307, 4.761], [4.474, 6.552, 3.513], [6.402, 0.328, 7.34], [8.359, 3.327, 0.656]], "Ta": [[7.009, 4.951, 7.22], [7.263, 5.528, 2.138], [6.804, 8.107, 5.292], [9.714, 9.561, 5.195], [2.374, 6.27, 1.024], [4.33, 9.2, 2.655], [9.178, 1.864, 7.566], [1.879, 10.382, 0.444], [1.471, 6.736, 4.484], [1.921, 6.455, 7.944], [3.046, 1.886, 3.629]]}}, "structure_relaxed_by_dft": {"cubic_cell_side_angstrom": 10.5, "positions_angstrom": {"N": [[7.835, 6.486, 8.399], [0.261, 2.477, 6.474], [7.595, 3.613, 2.146], [9.169, 3.264, 4.32], [5.317, 7.933, 4.022], [5.452, 5.17, 3.188], [0.293, 5.474, 4.871], [9.266, 0.805, 9.175], [4.083, 2.857, 2.326], [2.111, 1.819, 0.675], [4.034, 2.781, 4.895], [1.963, 4.296, 0.698], [10.198, 10.221, 6.907], [3.587, 7.384, 2.298], [8.281, 6.029, 3.625], [8.315, 4.985, 0.284], [8.026, 9.208, 3.959]], "O": [[2.277, 7.281, 6.384], [6.265, 9.398, 6.515], [6.404, 2.815, 4.249], [0.03, 6.818, 7.871], [1.484, 4.717, 7.318], [1.159, 6.54, 2.444], [3.302, 10.483, 3.622], [9.196, 8.697, 8.903], [6.065, 5.135, 9.249], [0.647, 8.481, 4.576], [5.093, 1.2, 7.004], [10.16, 0.739, 4.436], [5.965, 10.044, 2.414], [3.232, 5.849, 4.41], [1.307, 2.578, 3.87], [0.891, 9.825, 1.66], [7.702, 1.07, 6.658], [8.699, 7.998, 6.285], [8.159, 3.401, 8.014], [3.672, 9.687, 0.847], [8.01, 1.148, 2.987], [9.941, 2.863, 0.753], [6.672, 0.139, 8.948], [1.141, 9.92, 9.231], [7.487, 2.133, 0.017], [4.254, 3.367, 10.027], [1.881, 7.114, 9.912], [0.801, 2.865, 8.999], [4.177, 5.719, 0.507], [2.968, 2.589, 7.337], [3.631, 5.618, 8.451], [6.844, 6.917, 0.736], [5.455, 3.831, 6.963], [8.444, 4.995, 6.098], [7.984, 10.136, 0.912], [6.336, 6.445, 6.094]], "Si": [[3.273, 3.123, 0.814], [0.919, 3.023, 0.152], [4.429, 2.633, 6.602], [9.2, 5.013, 4.644], [7.828, 2.648, 3.479], [4.483, 4.95, 9.625], [1.45, 3.136, 7.498], [7.595, 10.163, 2.547], [7.35, 6.034, 9.95], [7.812, 0.599, 10.087], [5.086, 3.57, 3.634], [10.155, 9.961, 8.555], [9.072, 7.474, 7.834], [10.477, 2.297, 4.788], [4.437, 6.508, 3.538], [6.407, 0.312, 7.331], [8.367, 3.359, 0.658]], "Ta": [[6.984, 5.063, 7.217], [7.252, 5.545, 2.166], [6.847, 8.126, 5.208], [9.778, 9.544, 5.198], [2.354, 6.282, 0.999], [4.323, 9.177, 2.614], [9.134, 1.923, 7.564], [1.956, 10.343, 0.4], [1.475, 6.718, 4.387], [1.898, 6.422, 7.917], [2.993, 1.859, 3.598]]}}, "run_times": ["a learned potential's quench at 7 K/ps in LAMMPS, 4 melts to a run, 4 runs (398 to 401 atoms): 2,813 to 4,245 s each on 4 vCPUs (AMD EPYC, Intel Xeon).", "a learned potential's quench of 6 small cells in LAMMPS (81 atoms): 158 s on 4 vCPUs (Intel Xeon).", "r²SCAN relaxation, 6 runs (76 to 84 atoms): 27 to 79 s each on 16 vCPUs (AMD EPYC, Intel Xeon).", "r²SCAN single point, 6 runs (76 to 84 atoms): 7 to 15 s each on 16 vCPUs (AMD EPYC, Intel Xeon).", "HSE06 single point, 6 runs (76 to 84 atoms): 20 to 32 s each on 16 vCPUs (AMD EPYC, Intel Xeon)."]}